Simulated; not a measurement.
{"material": "Ia-3 Sc₂O₃(110) on F-43m BeS(110)", "family": "junctions of semiconductors and insulators", "design": {"substrate": "BeS", "film": "Sc2O3", "fit": 1}, "method": "One abrupt interface between two stoichiometric slabs in vacuum, at 0 K, with the film strained to the substrate. Indices are on the axes of each space group's standard setting. Each crystal was relaxed beforehand in r²SCAN+rVV10 in VASP. The learned potential PET-MAD ranked its faces and endings, and with D3 chose the arrangement, and but for magnetic metals and some other magnets set the film's thinning and inner displacements and each slab's far face, which DFT holds as they are. r²SCAN+rVV10 in our DFT code (PAW, 480 eV, dipole correction) relaxed up to 6 Å on each side of the interface, and the same atoms of each slab alone, for up to three pairs of endings. The values are those of the pair with the highest work of separation less the cost of its two cuts, which is the potential's less what the bare slabs gain in DFT. Band edges are those of the unstrained bulk crystals in HSE06, plus any spin–orbit shift from r²SCAN in VASP, lined up by the atoms' potentials in each slab's middle, and followed to the interface along any field there.", "check_against_measurements": {"summary": "The valence offsets were compared with published measurements on 103 pairs, whatever face was measured, and the conduction offsets on 40, many of them derived from measured gaps. They were 0.91 and 0.93 eV off (root mean square). Half of the valence offsets were within 0.38 eV, but 19 missed by over 1 eV, and the worst by 3.9 eV. Sorted afterwards, those with a face that is said to be made neutral by a partly filled plane, or with a warning of a field, did no better than predicting no change, and those with a gap of over 6 eV were about 1.2 eV off. The work and the dipole are unchecked. About a fifth of the library was added after this comparison: most of its magnets, ordered alloys and semimetals, every crystal of over 24 atoms, and those with Pr, Nd or a noble gas.", "properties": {"valence offset": {"bar": "missed, with a mean error in a change of 0.92 eV, against a bar of 0.35 and 1.76 for predicting no change", "least_change_taken_as_resolved": "0.95 eV"}, "conduction offset": {"bar": "missed, with a mean error in a change of 0.70 eV, against a bar of 0.35 and 1.42 for predicting no change", "least_change_taken_as_resolved": "0.95 eV"}}}, "known_limit": "Our DFT code often warns that a k-mesh, which is shifted off Γ, lacks the crystal's symmetry. For 107 bulk crystals with that warning, the HSE06 gaps were within 0.1 eV of VASP's. Its effect on the slabs is untested.", "warnings": ["Only those faces of Sc₂O₃ that have small cells were tried, so it may have one of lower energy.", "Nothing tests how far the two crystals would react in time, or whether this interface could be grown. Other faces, endings or oxygen contents can give very different values."], "substrate": {"formula": "BeS", "space_group": "F-43m", "lattice_lengths_A": [4.865, 4.865, 4.865], "face": "(110)", "cells_in_the_ending": 1, "outer_planes_before_relaxing": "BeS, BeS at 1.7 Å", "on_the_relaxed_bare_face": "each element's outermost atom lies at a depth of 0.0 Å for S and 0.5 Å for Be", "hse06_gap_eV": 4.08, "r2scan_rvv10_gap_without_spin_orbit_coupling_eV": 3.53, "spin_orbit_coupling_included": false, "bare_ionisation_energy_eV": 7.17, "bare_electron_affinity_eV": 3.1}, "film": {"formula": "Sc2O3", "space_group": "Ia-3", "lattice_lengths_A": [9.841, 9.841, 9.841], "face": "(110)", "cells_in_the_ending": 1, "outer_planes_before_relaxing": "Sc₃O₃, ScO₃ at 0.4 Å, ScO₃ at 1.8 Å, Sc₃O₂ at 2.1 Å", "on_the_relaxed_bare_face": "each element's outermost atom lies at a depth of 0.0 Å for O and 0.1 Å for Sc", "note": "The lattice lengths are the unstrained crystal's, and the bare levels the strained film's.", "hse06_gap_eV": 5.69, "r2scan_rvv10_gap_without_spin_orbit_coupling_eV": 4.42, "spin_orbit_coupling_included": false, "bare_ionisation_energy_eV": 6.48, "bare_electron_affinity_eV": 0.8}, "fit": "1 cell of Sc₂O₃(110) on 4 of BeS(110), with [1-11] along [1-1-1], in 66.9 Å² and 208 atoms; the film is strained by −1.1% and −1.1% in the plane and +1.1% along its normal", "values": {"valence_offset_eV": -2.09, "conduction_offset_eV": -0.48, "work_of_separation_J_per_m2": 1.89, "shortest_distance_across_A": 1.57, "interface_dipole_eV": -2.78, "alignment": "staggered (type II), with the lower conduction edge in Sc₂O₃ and the higher valence edge in BeS"}, "standard_errors": {}, "definitions": {"valence_offset_eV": "The film's valence edge less the substrate's.", "conduction_offset_eV": "The film's conduction edge less the substrate's.", "work_of_separation_J_per_m2": "The energy to part the interface into two relaxed slabs, with the film still strained.", "shortest_distance_across_A": "The shortest distance between an atom of the substrate and one of the film.", "interface_dipole_eV": "How far joining raises the film's levels against the substrate's, from where a common vacuum level puts them."}, "search": ["the learned potential PET-MAD, with D3's dispersion, relaxed 32 placings of 2 pairs of endings, and has a work of separation of 1.96 J/m² for this one", "BeS ends, before relaxing and in one cell of its face, in BeS, BeS at 1.7 Å", "Sc₂O₃ ends, before relaxing and in one cell of its face, in Sc₃O₃, ScO₃ at 0.4 Å, ScO₃ at 1.8 Å, Sc₃O₂ at 2.1 Å"], "other_endings": ["in the same DFT with Sc₂O₃ ending in ScO₃, Sc₃O₂ at 0.4 Å, O at 0.6 Å, Sc₃O₃ at 2.0 Å, which ranks 0.17 J/m² behind: valence offset −1.75 eV, conduction offset −0.15 eV, dipole −2.28 eV and work of separation 1.72 J/m², with a bare ionisation energy of 6.65 eV for Sc₂O₃ and O–Be nearest across (its joined cell's furthest atom, of Be, moved 0.61 Å)"], "bonding": "shortest distance across 1.57 Å (O–Be, the film's atom first); contacts within 1.17 times their covalent radii and 0.7 Å of both atoms' shortest: O–Be 6.0 per nm² at 1.57–1.65 Å, Sc–S 6.0 per nm² at 2.48–2.65 Å", "structure": {"cell_A": [[6.88, 4.865, 0.0], [-6.88, 4.865, 0.0], [0.0, 0.0, 51.84]], "symbols": "Be S Be S Be S Be S Be S Be S Be S Be S Be S Be S Be S Be S Be S Be S Be S Be S Be S Be S Be S Be S Be S Be S Be S Be S Be S Be S Be S Be S Be S Be S Be S Be S Be S Be S Be S Be S Be S Be S Be S Be S Be S Be S Be S Be S O Sc O O Sc Sc O Sc O O Sc O O O Sc Sc O O O Sc O Sc O O Sc Sc O Sc O O Sc O O O Sc Sc O O O Sc O Sc O O Sc Sc O Sc O O Sc O O O Sc Sc O O O Sc O Sc O O Sc Sc O Sc O O Sc O O O Sc Sc O O O Sc O Sc O O Sc Sc O Sc O O Sc O O O Sc Sc O O O Sc O Sc O O Sc Sc O Sc O O Sc O O O Sc Sc O O O Sc", "substrate_atoms": 88, "positions_from_the_learned_potential_A": [[-3.44, 4.53, 7.14], [-1.72, 8.45, 6.64], [-1.72, 7.3, 8.39], [-3.44, 6.08, 8.45], [-3.44, 4.86, 10.18], [-1.72, 8.51, 10.15], [-1.72, 7.3, 11.87], [-3.44, 6.08, 11.87], [-3.44, 4.86, 13.59], [5.16, 3.65, 13.59], [-1.72, 7.3, 15.31], [-3.44, 6.08, 15.31], [-3.44, 4.86, 17.03], [5.16, 3.65, 17.03], [-1.72, 7.3, 18.75], [-3.44, 6.08, 18.75], [-3.43, 4.87, 20.5], [5.16, 3.65, 20.43], [-1.73, 7.35, 22.16], [-3.42, 6.06, 22.26], [-3.44, 4.69, 24.09], [5.14, 3.77, 23.78], [-0.0, 9.39, 7.14], [1.72, 3.59, 6.64], [1.72, 2.43, 8.39], [0.0, 1.22, 8.45], [0.0, 9.73, 10.18], [1.72, 3.64, 10.15], [1.72, 2.43, 11.87], [-0.0, 1.22, 11.87], [0.0, 9.73, 13.59], [1.72, 3.65, 13.59], [1.72, 2.43, 15.31], [0.0, 1.22, 15.31], [-0.0, 9.73, 17.03], [1.72, 3.65, 17.03], [1.72, 2.43, 18.75], [0.0, 1.22, 18.75], [0.0, 9.73, 20.48], [1.72, 3.65, 20.44], [1.74, 2.4, 22.11], [0.02, 1.21, 22.19], [-6.83, 4.88, 24.04], [1.73, 3.65, 23.75], [-0.0, 4.53, 7.14], [1.72, 8.45, 6.64], [1.72, 7.3, 8.39], [0.0, 6.08, 8.45], [0.0, 4.86, 10.18], [1.72, 8.51, 10.15], [1.72, 7.3, 11.87], [-0.0, 6.08, 11.87], [0.0, 4.86, 13.59], [1.72, 8.51, 13.59], [1.72, 7.3, 15.31], [-0.0, 6.08, 15.31], [-0.0, 4.86, 17.03], [-5.16, 3.65, 17.03], [1.72, 7.3, 18.75], [0.0, 6.08, 18.75], [-0.0, 4.87, 20.49], [-5.16, 3.66, 20.44], [1.7, 7.29, 22.13], [-0.02, 6.08, 22.22], [0.01, 4.78, 23.99], [1.7, 8.47, 23.82], [3.44, 4.53, 7.14], [-1.72, 3.59, 6.64], [-1.72, 2.43, 8.39], [3.44, 6.08, 8.45], [3.44, 4.86, 10.18], [-1.72, 3.64, 10.15], [-1.72, 2.43, 11.87], [3.44, 6.08, 11.87], [3.44, 4.86, 13.59], [-1.72, 3.65, 13.59], [-1.72, 2.43, 15.31], [3.44, 6.08, 15.31], [3.44, 4.86, 17.03], [-1.72, 3.65, 17.03], [-1.72, 2.43, 18.75], [3.44, 6.08, 18.75], [3.44, 4.86, 20.47], [-1.72, 3.66, 20.44], [-1.71, 2.4, 22.11], [3.42, 6.1, 22.15], [3.38, 4.96, 23.97], [-1.7, 3.55, 23.83], [-1.88, 8.24, 45.2], [0.28, 4.61, 44.95], [1.76, 3.25, 45.11], [-5.35, 3.97, 45.0], [-3.49, 4.55, 44.76], [3.42, 4.56, 44.78], [-1.63, 5.36, 44.99], [-0.36, 9.42, 44.6], [4.95, 5.95, 44.62], [1.72, 5.88, 44.63], [-1.97, 6.97, 43.59], [-3.26, 3.21, 43.33], [-0.13, 3.68, 43.26], [-3.77, 5.86, 43.3], [1.67, 2.49, 43.19], [1.65, 7.37, 43.26], [0.27, 1.01, 43.02], [3.48, 3.64, 43.0], [-0.29, 8.07, 43.04], [-1.53, 2.1, 42.93], [1.59, 5.88, 41.77], [-3.23, 4.6, 41.64], [-1.61, 5.99, 41.69], [4.95, 5.51, 41.48], [-0.05, 4.6, 41.39], [-0.04, 9.45, 41.41], [-5.05, 3.66, 41.37], [3.14, 4.58, 41.16], [1.52, 3.2, 41.17], [-1.71, 3.32, 41.09], [1.43, 7.03, 39.93], [0.19, 1.11, 39.84], [-3.56, 5.5, 39.83], [-0.36, 8.18, 39.78], [-1.77, 6.67, 39.68], [-1.77, 1.83, 39.68], [3.7, 3.32, 39.58], [0.02, 5.51, 39.53], [3.15, 5.97, 39.52], [1.91, 2.16, 39.42], [-1.85, 3.32, 38.24], [0.19, 9.45, 38.17], [1.82, 8.06, 38.17], [1.52, 3.67, 37.99], [3.39, 4.6, 37.92], [-3.49, 4.6, 37.92], [5.26, 5.53, 37.85], [-0.29, 4.61, 37.67], [-1.92, 6.0, 37.67], [-5.13, 5.87, 37.6], [-2.01, 2.16, 36.42], [3.63, 3.22, 36.32], [-0.12, 8.55, 36.31], [3.08, 5.87, 36.26], [1.67, 7.38, 36.16], [1.67, 2.5, 36.16], [0.26, 5.88, 36.06], [-3.41, 3.69, 36.01], [-0.29, 3.22, 36.0], [-1.53, 7.03, 35.91], [-5.29, 5.87, 34.73], [3.63, 4.61, 34.66], [5.26, 6.0, 34.65], [-1.93, 5.53, 34.48], [-0.05, 9.46, 34.4], [-0.05, 4.6, 34.4], [1.83, 3.67, 34.33], [-3.73, 4.59, 34.15], [1.52, 8.06, 34.16], [-1.69, 8.19, 34.08], [1.43, 2.17, 32.9], [0.19, 5.97, 32.81], [3.32, 5.5, 32.8], [-0.36, 3.32, 32.75], [-1.77, 1.81, 32.65], [-1.77, 6.69, 32.65], [-3.18, 3.32, 32.54], [0.02, 0.64, 32.5], [-3.73, 5.97, 32.48], [1.91, 7.03, 32.39], [-1.85, 8.19, 31.21], [0.19, 4.59, 31.14], [1.82, 3.2, 31.13], [1.52, 8.53, 30.96], [-3.49, 4.6, 30.89], [3.39, 4.6, 30.89], [-1.62, 5.53, 30.82], [-0.29, 9.47, 30.63], [4.96, 6.0, 30.64], [1.75, 5.87, 30.56], [-2.0, 7.02, 29.38], [-3.23, 3.22, 29.28], [-0.14, 3.68, 29.29], [-3.8, 5.86, 29.2], [1.66, 2.5, 29.18], [1.68, 7.37, 29.15], [0.27, 0.99, 29.06], [3.44, 3.69, 29.02], [-0.26, 8.08, 29.01], [-1.5, 2.16, 28.91], [1.61, 5.85, 27.66], [-3.2, 4.57, 27.62], [-1.6, 5.89, 27.65], [5.0, 5.53, 27.44], [-0.05, 4.57, 27.36], [-0.0, 9.4, 27.4], [-4.98, 3.7, 27.31], [3.2, 4.56, 27.2], [1.34, 3.07, 27.18], [-1.69, 3.26, 27.02], [1.44, 7.0, 25.91], [0.13, 0.91, 25.41], [-3.45, 5.4, 25.5], [-0.29, 7.92, 26.21], [-1.72, 6.73, 25.66], [-1.74, 1.77, 25.69], [3.65, 2.99, 26.2], [0.04, 5.47, 25.39], [3.28, 5.84, 25.32], [1.99, 2.03, 25.61]], "relaxed_positions_A": [[-3.44, 4.53, 7.14], [-1.72, 8.45, 6.64], [-1.72, 7.3, 8.39], [-3.44, 6.08, 8.45], [-3.44, 4.86, 10.18], [-1.72, 8.51, 10.15], [-1.72, 7.3, 11.87], [-3.44, 6.08, 11.87], [-3.44, 4.86, 13.59], [5.16, 3.65, 13.59], [-1.72, 7.3, 15.31], [-3.44, 6.08, 15.31], [-3.44, 4.86, 17.03], [5.16, 3.65, 17.03], [-1.72, 7.3, 18.75], [-3.44, 6.08, 18.75], [-3.43, 4.87, 20.5], [5.16, 3.65, 20.44], [-1.73, 7.35, 22.17], [-3.42, 6.06, 22.29], [-3.44, 4.69, 24.1], [5.14, 3.77, 23.81], [-0.0, 9.39, 7.14], [1.72, 3.59, 6.64], [1.72, 2.43, 8.39], [0.0, 1.22, 8.45], [0.0, 9.73, 10.18], [1.72, 3.64, 10.15], [1.72, 2.43, 11.87], [0.0, 1.22, 11.87], [0.0, 9.73, 13.59], [1.72, 3.65, 13.59], [1.72, 2.43, 15.31], [0.0, 1.22, 15.31], [0.0, 9.73, 17.03], [1.72, 3.65, 17.03], [1.72, 2.43, 18.75], [0.0, 1.22, 18.75], [0.0, 9.73, 20.48], [1.72, 3.65, 20.45], [1.74, 2.4, 22.12], [0.02, 1.21, 22.21], [-6.83, 4.89, 24.05], [1.74, 3.65, 23.78], [-0.0, 4.53, 7.14], [1.72, 8.45, 6.64], [1.72, 7.3, 8.39], [0.0, 6.08, 8.45], [0.0, 4.86, 10.18], [1.72, 8.51, 10.15], [1.72, 7.3, 11.87], [0.0, 6.08, 11.87], [0.0, 4.86, 13.59], [1.72, 8.51, 13.59], [1.72, 7.3, 15.31], [0.0, 6.08, 15.31], [0.0, 4.86, 17.03], [-5.16, 3.65, 17.03], [1.72, 7.3, 18.75], [0.0, 6.08, 18.75], [-0.01, 4.87, 20.49], [-5.16, 3.66, 20.46], [1.7, 7.29, 22.14], [-0.02, 6.08, 22.24], [0.01, 4.79, 24.0], [1.7, 8.47, 23.85], [3.44, 4.53, 7.14], [-1.72, 3.59, 6.64], [-1.72, 2.43, 8.39], [3.44, 6.08, 8.45], [3.44, 4.86, 10.18], [-1.72, 3.64, 10.15], [-1.72, 2.43, 11.87], [3.44, 6.08, 11.87], [3.44, 4.86, 13.59], [-1.72, 3.65, 13.59], [-1.72, 2.43, 15.31], [3.44, 6.08, 15.31], [3.44, 4.86, 17.03], [-1.72, 3.65, 17.03], [-1.72, 2.43, 18.75], [3.44, 6.08, 18.75], [3.44, 4.86, 20.47], [-1.72, 3.66, 20.45], [-1.71, 2.41, 22.12], [3.42, 6.1, 22.17], [3.37, 4.97, 23.98], [-1.7, 3.55, 23.86], [-1.88, 8.24, 45.22], [0.28, 4.61, 44.98], [1.75, 3.25, 45.14], [-5.36, 3.97, 45.02], [-3.49, 4.55, 44.78], [3.42, 4.56, 44.8], [-1.63, 5.36, 45.01], [-0.36, 9.42, 44.63], [4.94, 5.95, 44.64], [1.72, 5.89, 44.65], [-1.97, 6.97, 43.62], [-3.26, 3.21, 43.36], [-0.13, 3.68, 43.29], [-3.77, 5.86, 43.32], [1.66, 2.5, 43.22], [1.65, 7.37, 43.29], [0.26, 1.01, 43.05], [3.47, 3.64, 43.02], [-0.29, 8.07, 43.07], [-1.53, 2.1, 42.95], [1.58, 5.88, 41.79], [-3.24, 4.6, 41.66], [-1.61, 5.99, 41.72], [4.95, 5.51, 41.51], [-0.05, 4.6, 41.42], [-0.04, 9.46, 41.43], [-5.05, 3.67, 41.39], [3.14, 4.58, 41.19], [1.51, 3.2, 41.2], [-1.71, 3.32, 41.12], [1.43, 7.03, 39.96], [0.19, 1.11, 39.87], [-3.57, 5.51, 39.86], [-0.36, 8.19, 39.81], [-1.77, 6.68, 39.71], [-1.77, 1.83, 39.71], [3.7, 3.33, 39.61], [0.02, 5.51, 39.56], [3.15, 5.97, 39.54], [1.91, 2.17, 39.45], [-1.85, 3.32, 38.27], [0.19, 9.45, 38.2], [1.82, 8.06, 38.19], [1.51, 3.67, 38.02], [3.39, 4.6, 37.95], [-3.49, 4.6, 37.95], [5.26, 5.53, 37.88], [-0.29, 4.61, 37.69], [-1.92, 6.0, 37.7], [-5.14, 5.87, 37.62], [-2.01, 2.17, 36.44], [3.63, 3.23, 36.35], [-0.12, 8.55, 36.34], [3.08, 5.87, 36.29], [1.67, 7.39, 36.19], [1.67, 2.51, 36.19], [0.26, 5.88, 36.09], [-3.41, 3.69, 36.04], [-0.29, 3.22, 36.03], [-1.53, 7.03, 35.93], [-5.29, 5.87, 34.75], [3.63, 4.61, 34.68], [5.26, 6.0, 34.68], [-1.93, 5.53, 34.5], [-0.05, 9.46, 34.43], [-0.05, 4.6, 34.43], [1.83, 3.67, 34.36], [-3.73, 4.59, 34.18], [1.52, 8.06, 34.18], [-1.69, 8.19, 34.11], [1.43, 2.17, 32.93], [0.19, 5.97, 32.83], [3.31, 5.51, 32.82], [-0.36, 3.32, 32.77], [-1.77, 1.81, 32.67], [-1.77, 6.69, 32.67], [-3.18, 3.33, 32.57], [0.02, 0.64, 32.52], [-3.73, 5.97, 32.51], [1.91, 7.03, 32.42], [-1.85, 8.19, 31.24], [0.19, 4.59, 31.17], [1.82, 3.2, 31.16], [1.51, 8.53, 30.99], [-3.49, 4.6, 30.91], [3.39, 4.6, 30.91], [-1.62, 5.53, 30.84], [-0.29, 9.47, 30.66], [4.96, 6.0, 30.67], [1.74, 5.87, 30.59], [-2.01, 7.02, 29.39], [-3.23, 3.23, 29.31], [-0.14, 3.69, 29.32], [-3.8, 5.87, 29.23], [1.66, 2.5, 29.2], [1.68, 7.37, 29.16], [0.27, 1.0, 29.1], [3.44, 3.7, 29.05], [-0.27, 8.08, 29.04], [-1.5, 2.16, 28.93], [1.6, 5.86, 27.69], [-3.2, 4.58, 27.63], [-1.6, 5.9, 27.68], [5.0, 5.53, 27.47], [-0.05, 4.58, 27.38], [-0.01, 9.41, 27.41], [-4.98, 3.7, 27.34], [3.19, 4.56, 27.21], [1.34, 3.07, 27.2], [-1.68, 3.26, 27.04], [1.44, 7.0, 25.93], [0.13, 0.91, 25.45], [-3.44, 5.4, 25.52], [-0.29, 7.91, 26.25], [-1.72, 6.74, 25.66], [-1.74, 1.77, 25.7], [3.65, 2.98, 26.23], [0.04, 5.48, 25.41], [3.27, 5.84, 25.35], [1.99, 2.02, 25.63]], "largest_force_eV_per_A": 0.048}, "run_times": ["structure search with the learned potential PET-MAD and D3 (208 atoms): 506 s on 16 vCPUs (AMD EPYC).", "r²SCAN+rVV10 potentials and edges of a bulk crystal in our DFT code, 2 runs (2 to 40 atoms): 4 to 10 s each on 16 vCPUs (AMD EPYC, Intel Xeon).", "HSE06 band edges of a bulk crystal in our DFT code (2 atoms): 6 s on 16 vCPUs (AMD EPYC).", "HSE06 band edges of a bulk crystal in our DFT code (40 atoms): 41 s on 60 vCPUs (AMD EPYC).", "r²SCAN+rVV10 relaxation of a slab in our DFT code, 5 runs (88 to 208 atoms): 36 to 524 s each on 16 vCPUs (Intel Xeon).", "r²SCAN+rVV10 single point of a slab in our DFT code, 5 runs (88 to 208 atoms): 31 to 426 s each on 16 vCPUs (AMD EPYC, Intel Xeon)."]}